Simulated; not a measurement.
{"material": "Cmcm ZrGe₂(010) on P4/nmm BiOBr(001)", "family": "metals on semiconductors and insulators", "design": {"substrate": "BiOBr", "film": "ZrGe2", "fit": 1}, "method": "One abrupt interface between two stoichiometric slabs in vacuum, at 0 K, with the film strained to the substrate. Indices are on the axes of each space group's standard setting. Each crystal was relaxed beforehand in r²SCAN+rVV10 in VASP. The learned potential PET-MAD ranked its faces and endings, and with D3 chose the arrangement, and but for magnetic metals and some other magnets set the film's thinning and inner displacements and each slab's far face, which DFT holds as they are. r²SCAN+rVV10 in our DFT code (PAW, 480 eV, dipole correction) relaxed up to 6 Å on each side of the interface, and the same atoms of each slab alone, for up to three pairs of endings. The values are those of the pair with the highest work of separation less the cost of its two cuts, which is the potential's less what the bare slabs gain in DFT. Band edges are those of the unstrained bulk crystals in HSE06, plus any spin–orbit shift, lined up by the atoms' potentials in each slab's middle, and followed to the interface along any field there. The spin–orbit shifts of BiOBr are HSE06's own, on that build. They're how far the whole zone's edges move, against the mean potential, when the coupling is turned on.", "check_against_measurements": {"summary": "The barriers were compared with published measurements on 249 pairs, whatever face was measured and with a pair's two barriers related by its measured gap, and were 0.45 eV off for electrons and 0.53 for holes (root mean square), with the largest misses on wide gaps. Their differences between two substrates under one metal beat predicting none, though for electrons only narrowly without the gaps of over 5 eV, but those between two metals on one substrate didn't: they were 0.44 eV off against 0.38, though 70% of those measured at 0.2 eV or more had the right sign. The works were compared with those of 62 pairs, mostly from liquid drops on ceramics or glass and then raised by 28% (the median by which the solid metals' calculated surface energies exceed their liquids' measured surface tensions), and were 0.76 J/m² too high on average, most of all on nitrides, SiC and diamond, and their differences were worse than predicting none (1.04 against 0.54 J/m²). The dipole is unchecked. Where two metals' barriers were calculated to differ by 0.65 eV or more, the measured difference was typically a third of that, so a ranking of metals is the calculation's, and may not hold in real contacts. The 25 electron barriers that were calculated at 0.6 eV or less, with 1.5 eV or more for holes, were 0.5 eV too low on average. About a fifth of the library was added after this comparison: most of its magnets, ordered alloys and semimetals, every crystal of over 24 atoms, and those with Pr, Nd or a noble gas. Eleven electron barriers with those metals, seven of them Cr's, were then 0.77 eV off, or 0.43 without Cr on BN, which was 2.2 eV too low. Three more were stopped unfinished.", "properties": {"electron barrier": {"bar": "missed, with an error in a change of substrate of 0.63 eV, against a bar of 0.40 and 1.31 for predicting no change", "least_change_taken_as_resolved": "0.65 eV"}, "hole barrier": {"bar": "missed, with an error in a change of substrate of 0.80 eV, against a bar of 0.40 and 1.71 for predicting no change", "least_change_taken_as_resolved": "0.8 eV"}}, "failed": {"a barrier's change between two metals on one substrate": "an error of 0.44 eV, against a bar of 0.40 and 0.38 for predicting no change", "work of separation": "an error in a change of 1.04 J/m², against a bar of 0.45 and 0.54 for predicting no change"}}, "known_limit": "Against measurements of liquid metals on crystals with a gap, this method's works of separation did worse than predicting no change. They are those of ideal, clean faces, and can be many times the measured ones, above all on diamond, SiC and nitrides.", "warnings": ["Nothing tests how far the two crystals would react in time, or whether this interface could be grown. Other faces, endings or oxygen contents can give very different values."], "caution": "Some of these results are doubtful; see the notes after them.", "substrate": {"formula": "BiOBr", "space_group": "P4/nmm", "lattice_lengths_A": [3.926, 3.926, 8.146], "face": "(001)", "cells_in_the_ending": 1, "outer_planes_before_relaxing": "Br, Bi at 1.5 Å, O₂ at 2.8 Å", "on_the_relaxed_bare_face": "each element's outermost atom lies at a depth of 0.0 Å for Br, 1.6 Å for Bi and 2.8 Å for O", "hse06_gap_eV": 2.68, "r2scan_rvv10_gap_without_spin_orbit_coupling_eV": 2.52, "spin_orbit_coupling_included": true, "bare_ionisation_energy_eV": 7.82, "bare_electron_affinity_eV": 5.14}, "film": {"formula": "ZrGe2", "space_group": "Cmcm", "lattice_lengths_A": [3.81, 15.131, 3.762], "face": "(010)", "cells_in_the_ending": 1, "outer_planes_before_relaxing": "Zr, Ge at 0.7 Å, Ge at 2.5 Å", "on_the_relaxed_bare_face": "each element's outermost atom lies at a depth of 0.0 Å for Ge and 0.1 Å for Zr", "note": "The lattice lengths are the unstrained crystal's, and the bare levels the strained film's.", "bare_work_function_eV": 3.61}, "fit": "1 cell of ZrGe₂(010) on 1 of BiOBr(001), with [100] along [100], in 15.4 Å² and 30 atoms; the film is strained by +4.3% and +3.0% in the plane and −2.5% along its normal", "values": {"electron_barrier_eV": null, "hole_barrier_eV": null, "work_of_separation_J_per_m2": 0.97, "shortest_distance_across_A": 2.79, "interface_dipole_eV": null}, "standard_errors": {"electron_barrier_eV": null, "hole_barrier_eV": null, "interface_dipole_eV": null}, "definitions": {"electron_barrier_eV": "The substrate's conduction edge less the Fermi level.", "hole_barrier_eV": "The Fermi level less the substrate's valence edge.", "work_of_separation_J_per_m2": "The energy to part the interface into two relaxed slabs, with the film still strained.", "shortest_distance_across_A": "The shortest distance between an atom of the substrate and one of the film.", "interface_dipole_eV": "How far joining raises the film's levels against the substrate's, from where a common vacuum level puts them.", "standard_errors": "Rough allowances for tied endings, a field in a slab, charge in r²SCAN's bands or a semimetal's gap on the k-mesh. They aren't statistical, and leave out the method's own error."}, "search": ["the learned potential PET-MAD, with D3's dispersion, relaxed 30 placings of 3 pairs of endings, and has a work of separation of 1.13 J/m² for this one", "BiOBr ends, before relaxing and in one cell of its face, in Br, Bi at 1.5 Å, O₂ at 2.8 Å", "ZrGe₂ ends, before relaxing and in one cell of its face, in Zr, Ge at 0.7 Å, Ge at 2.5 Å"], "other_endings": null, "bonding": "shortest distance across 2.79 Å (Zr–Br, the film's atom first); contacts within 1.17 times their covalent radii and 0.7 Å of both atoms' shortest: Zr–Br 6.5 per nm² at 2.79 Å", "structure": {"cell_A": [[3.926, 0.0, 0.0], [0.0, 3.926, 0.0], [0.0, 0.0, 50.4]], "symbols": "Br Bi O O Bi Br Br Bi O O Bi Br Br Bi O O Bi Br Ge Ge Zr Ge Ge Zr Ge Ge Zr Ge Ge Zr", "substrate_atoms": 18, "positions_from_the_learned_potential_A": [[1.96, 0.0, 6.71], [3.92, 1.96, 8.3], [3.92, 0.0, 9.54], [1.96, 1.96, 9.54], [1.96, 0.0, 10.79], [0.0, 1.96, 12.33], [1.96, 0.0, 14.88], [0.0, 1.96, 16.43], [0.0, 0.0, 17.68], [1.96, 1.96, 17.68], [1.96, 0.0, 18.92], [0.0, 1.96, 20.47], [1.96, 0.0, 23.03], [3.92, 1.96, 24.47], [3.92, 3.92, 25.77], [1.96, 1.96, 25.77], [1.96, 0.0, 26.94], [0.0, 1.96, 28.65], [1.97, 1.96, 43.67], [0.0, 3.91, 43.69], [1.97, 3.91, 41.42], [0.01, 1.95, 41.1], [0.01, 3.92, 39.2], [1.97, 1.96, 38.53], [0.01, 1.96, 36.37], [1.97, 3.92, 36.37], [0.01, 3.92, 34.23], [1.97, 1.96, 33.48], [1.97, 3.92, 31.56], [0.01, 1.95, 31.45]], "relaxed_positions_A": [[1.96, 0.0, 6.71], [3.92, 1.96, 8.3], [3.92, 0.0, 9.54], [1.96, 1.96, 9.54], [1.96, 0.0, 10.79], [0.0, 1.96, 12.33], [1.96, 0.0, 14.88], [0.0, 1.96, 16.43], [0.0, 0.0, 17.68], [1.96, 1.96, 17.68], [1.96, 0.0, 18.92], [0.0, 1.96, 20.47], [1.96, 0.0, 23.03], [3.93, 1.96, 24.56], [3.93, 3.93, 25.82], [1.96, 1.96, 25.83], [1.96, -0.0, 27.04], [0.0, 1.96, 28.68], [1.97, 1.96, 43.72], [0.0, 3.91, 43.74], [1.97, 3.91, 41.48], [0.0, 1.95, 41.15], [0.01, 3.92, 39.25], [1.97, 1.96, 38.59], [0.0, 1.96, 36.42], [1.97, 3.92, 36.43], [0.01, 3.92, 34.27], [1.97, 1.96, 33.54], [1.97, 3.92, 31.48], [0.01, 1.96, 31.47]], "largest_force_eV_per_A": 0.032}, "notes_on_the_results": {"warnings": ["The Fermi level has reached r²SCAN's own conduction band, whose carriers hold it back, so the barriers are less sure. The edges are read just behind the relaxed atoms.", "The comparison with measurements had no search of the whole zone, and took every spin–orbit shift from r²SCAN, so it doesn't test how the edges of BiOBr are found here."], "why_null": "Values of electron_barrier_eV, hole_barrier_eV, interface_dipole_eV and other_endings that aren't known to be sound are left out."}, "run_times": ["structure search with the learned potential PET-MAD and D3 (30 atoms): 120 s on 16 vCPUs (AMD EPYC).", "r²SCAN+rVV10 potentials and edges of a bulk crystal in our DFT code (6 atoms): 6 s on 16 vCPUs (AMD EPYC).", "HSE06 band edges of a bulk crystal in our DFT code (6 atoms): 8 s on 16 vCPUs (AMD EPYC).", "r²SCAN+rVV10 relaxation of a slab in our DFT code, 7 runs (12 to 30 atoms): 26 to 186 s each on 16 vCPUs (Intel Xeon).", "r²SCAN+rVV10 single point of a slab in our DFT code, 7 runs (12 to 30 atoms): 18 to 169 s each on 16 vCPUs (Intel Xeon).", "HSE06 band edges of BiOBr, at listed points and over the zone, in our DFT code (6 atoms): 13 s on 16 vCPUs (AMD EPYC).", "HSE06 band edges of BiOBr over the zone, without and with spin–orbit coupling, each started from r²SCAN, in our DFT code (6 atoms): 175 s on 16 vCPUs (Intel Xeon)."]}